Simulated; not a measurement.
{"series": "Paramagnetic Zr on a cation's site, where that cation's formal charge and the defect's charge add to +2, with S = 1", "what_changes": "the host or the site, and with them perhaps the atom that holds the spin", "about": "These values are gathered from the members' own records, and the series may have further members that aren't given here. A pair of members is compared in the methods that have both. The methods disagree on it if two put it in opposite orders, each by more than any stated margin, and it's otherwise too close to tell if one is within that margin. Signs are counted likewise. A percentage is null where the mean size is within the margin. Agreement between methods doesn't show that they're right.", "quantities": [{"quantity": "the isotropic hyperfine coupling of ⁹¹Zr, in MHz", "methods_and_checks": ["These are calculated by DFT in VASP, in HSE06, a dielectric-dependent PBE0, r²SCAN and PBEsol, all at HSE06's static structure, with no spin–orbit coupling. Even in the hybrids, a small isotropic part can be off by tens of per cent or more for that reason, as each record's tests on radicals show. Each cell has one k-point. For the same spin density a coupling goes as 1/S. Against measured couplings, HSE06's median error in size was 7% for nuclei other than transition-metal guests' own, which passed our check, and 39% for those, which missed it: d³ and d⁵ ions were too small, and the d⁷ and d⁸ ions of Co, Ni and Cu too large."], "members": [{"member": "Zr_Al(-1) in wurtzite AlN", "note": "a small coupling of Zr is rough; the PAW file's error in its metal's a is large", "HSE06": 75.2, "DD-PBE0": 85.1, "r²SCAN": 60.1, "PBEsol": 56.1}, {"member": "Zr_Al(-1) in α-Al₂O₃", "note": "a small coupling of Zr is rough; the PAW file's error in its metal's a is large", "HSE06": 124.0, "DD-PBE0": 151.0, "r²SCAN": 136.0, "PBEsol": 97.5}, {"member": "Zr_Ga(-1) in zinc-blende GaP", "note": "a small coupling of Zr is rough; the PAW file's error in its metal's a is large", "HSE06": 44.1, "DD-PBE0": 46.4, "PBEsol": 30.9}, {"member": "Zr_Mg(0) in rock-salt MgO", "note": "a small coupling of Zr is rough; the PAW file's error in its metal's a is large", "HSE06": 119.0, "DD-PBE0": 146.0, "r²SCAN": 120.0, "PBEsol": 67.9}]}, {"quantity": "the net spin in the space that is nearer to the guest than to any other atom, in electrons", "methods_and_checks": ["These are calculated by DFT in VASP, in HSE06, a dielectric-dependent PBE0, r²SCAN and PBEsol, all at HSE06's static structure, with no spin–orbit coupling. Even in the hybrids, a small isotropic part can be off by tens of per cent or more for that reason, as each record's tests on radicals show. Each cell has one k-point. For the same spin density a coupling goes as 1/S. Against measured couplings, HSE06's median error in size was 7% for nuclei other than transition-metal guests' own, which passed our check, and 39% for those, which missed it: d³ and d⁵ ions were too small, and the d⁷ and d⁸ ions of Co, Ni and Cu too large."], "members": [{"member": "Zr_Al(-1) in wurtzite AlN", "note": "a small coupling of Zr is rough; the PAW file's error in its metal's a is large", "HSE06": 1.081, "DD-PBE0": 1.076, "r²SCAN": 1.061, "PBEsol": 0.956}, {"member": "Zr_Al(-1) in α-Al₂O₃", "note": "a small coupling of Zr is rough; the PAW file's error in its metal's a is large", "HSE06": 1.324, "DD-PBE0": 1.337, "r²SCAN": 1.319, "PBEsol": 1.218}, {"member": "Zr_Ga(-1) in zinc-blende GaP", "note": "a small coupling of Zr is rough; the PAW file's error in its metal's a is large", "HSE06": 1.14, "DD-PBE0": 1.051, "r²SCAN": 1.059, "PBEsol": 0.907}, {"member": "Zr_Mg(0) in rock-salt MgO", "note": "a small coupling of Zr is rough; the PAW file's error in its metal's a is large", "HSE06": 1.308, "DD-PBE0": 1.323, "r²SCAN": 1.308, "PBEsol": 1.122}], "agreement": {"margin": 0.02, "all methods": {"on_each_member's_sign": {"agree": 4, "disagree": 0}, "on_each_pair's_order": {"agree": 4, "disagree": 1, "too_close_to_tell": 1}}, "DD-PBE0 against HSE06": {"on_each_member's_sign": {"agree": 4, "disagree": 0}, "on_each_pair's_order": {"agree": 4, "disagree": 1, "too_close_to_tell": 1}, "mean_difference": -0.0165, "mean_absolute_difference_as_percent_of_the_mean_size": 2.5, "mean_absolute_difference_in_changes_between_members_as_percent_of_their_mean_size": 36.8}, "r²SCAN against HSE06": {"on_each_member's_sign": {"agree": 4, "disagree": 0}, "on_each_pair's_order": {"agree": 4, "disagree": 0, "too_close_to_tell": 2}, "mean_difference": -0.0265, "mean_absolute_difference_as_percent_of_the_mean_size": 2.2, "mean_absolute_difference_in_changes_between_members_as_percent_of_their_mean_size": 28.8}, "PBEsol against HSE06": {"on_each_member's_sign": {"agree": 4, "disagree": 0}, "on_each_pair's_order": {"agree": 4, "disagree": 1, "too_close_to_tell": 1}, "mean_difference": -0.162, "mean_absolute_difference_as_percent_of_the_mean_size": 13.4, "mean_absolute_difference_in_changes_between_members_as_percent_of_their_mean_size": 49.3}}}]}